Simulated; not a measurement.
{"property": "local vibrational modes of a defect", "host": "diamond", "formula": "C", "defect": "Al on a site of C paired with O on a site of C", "symbol": "Al_C–O_C", "charge": "-1", "space_group_of_the_host": "Fd-3m", "series": ["Local modes of O on a site of C paired with another defect, in diamond", "Local modes of Al_C–O_C in diamond, by charge", "Local modes of Al_C–O_C(-1) across hosts"], "method": "Every value is calculated by DFT, and not measured, in the plane-wave PAW program VASP 6.6.1, and is in the meta-GGA r²SCAN unless it's under another method's name. The cell has 96 sites, on the lattice of r²SCAN in our DFT code, with one mean-value k-point, a cutoff of 500 eV and the PAW files Al, C_GW_new and O_GW_new. Its charge has a uniform background, and its forces no correction for that. Each run began with a rough one in PBEsol, from neutral atoms, whose mismatch in charge can set off a BRMIX warning there. The form and spin that it starts from were the lowest at this charge in HSE06, in a search of many sites, shapes and spins in our DFT code, on an earlier build, in which this charge is stable for some Fermi levels. That leaves out states whose carrier spreads into the host's bands. Such a search misses a lower form in about 4% of cases. r²SCAN relaxed that start, and moved the light atom (O#1) by ±0.02 Å along three axes. The other force constants began as the perfect supercell's in r²SCAN, with guessed springs for new bonds. Those that a local mode needs were then calculated, by further moves along it, until at least 95% of it lay along calculated moves. That analysis is by our own code. To compare methods, the screened hybrid HSE06 and the GGAs PBEsol and RPBE were each set to relax the defect in that cell, and to move one light atom there along its stiffest axis. All keep that one lattice. Each method's own would change its values. There is no dispersion term, spin–orbit coupling, temperature or zero-point expansion of the lattice.", "lab_check": "For modes of heavier atoms, r²SCAN passed a check against 45 measured lines in semiconductors, with none in an oxide. It found no mode for one. Its harmonic values of the rest were 2.0% off on average and 9% at worst, and its changes between defects in one host were 8% off, with the right sign in 269 of the 270 that were over 3%. HSE06 was about 2% off, and PBEsol and RPBE 3 to 4% too low. Over both H and heavier atoms, 45 isotope shifts were 4.6% off. Most of the measured lines were read in abstracts, reviews and tables, and no mode in a gap of the host's bands was among them.", "known_error": "In 95 defects in oxides, nitrides and other crystals with wide gaps, a cell of about twice this size changed local modes by 0.5% on average and 2.6% at most, but for one that relaxed otherwise. A 2×2×2 k-mesh changed those of about 120 defects by 0.2% on average and 3% at most. Harder PAW files at 950 eV changed 115 defects' modes by 0.5% on average and 7% at most. Moving every atom changed three defects' by at most 0.2%. A mode near a band's edge can count as local in one cell and not in another, and one can be missed if it's weakly localised, above all in a gap, or if it lies mostly on a displaced neighbour. Under 1,000 cm⁻¹ HSE06's values, which come from its forces, are now and then rough. ", "definitions": "A local mode here lies outside the perfect crystal's phonon bands (over 1% above their top, or in a gap and 2.5% clear of them), and has at least 30% of its kinetic energy on the light atoms and their neighbours. The defect's other atoms may have modes of their own, which are given apart, and only where they were calculated and lie over 2% above the bands. The point group is that of the atoms within about 3 Å of the defect, to 0.05 Å. Modes that it makes degenerate are given as one, at their mean, since the cell's shape and its k-points can split them, and can lower the point group too. Wavenumbers are harmonic unless they're called anharmonic, and are for each element's commonest isotope. Whether a mode shows in infrared absorption or Raman scattering isn't calculated. A light atom's force constants and own wavenumbers are with every other atom held, along its three principal axes, and aren't lines of a spectrum. Its quartiles are those of the wavenumbers among which its kinetic energy along that axis is shared once all atoms move. Inside the host's bands these are rough, since they rest mostly on the perfect crystal's force constants, and are no sharp lines. A small v is a vacancy.", "structure_in_r²SCAN": {"shape": "One O lies 0.59 Å from a 4-fold site of C, with 2 C at 1.40 Å and 1 Al at 1.67 Å. One Al lies 0.34 Å from a 4-fold site of C, with 1 O at 1.67 Å and 4 C at 1.78 to 2.24 Å. Those two atoms are 1.67 Å apart.", "point_group": "Cs", "atoms_Å": {"O#1": "0.000 0.000 0.000", "C#2": "-0.979 0.503 0.860", "C#3": "0.863 0.493 -0.987", "Al#4": "0.579 -1.458 0.573"}, "largest_force_left_eV/Å": 0.008}, "electrons_in_r²SCAN": {"net_spin_μB": 0, "least_gap_within_one_spin_at_the_k_point_eV": 2.83, "energies_of_other_net_spins_above_it_unrelaxed_eV": {"2 μB": 2.89}}, "top_of_the_host's_phonon_bands_in_r²SCAN": "1349 cm⁻¹, from the force constants of a perfect cell of 216 sites.", "local_modes": "In r²SCAN none was found about O#1, whose motion is shared among the host's own modes, or only weakly localised.", "light_atoms_in_r²SCAN": [{"atom": "O#1", "neighbours_Å": {"C#2": 1.397, "C#3": 1.401, "Al#4": 1.67}, "principal_axes": [{"axis": "-0.26 0.95 -0.16", "force_constant_eV/Å²": 55.2, "own_wavenumber_cm⁻¹": 969, "quartiles_cm⁻¹": [640, 1060, 1170]}, {"axis": "0.68 0.07 -0.73", "force_constant_eV/Å²": 46.7, "own_wavenumber_cm⁻¹": 891, "quartiles_cm⁻¹": [500, 870, 1150]}, {"axis": "-0.68 -0.30 -0.67", "force_constant_eV/Å²": 14.5, "own_wavenumber_cm⁻¹": 497, "quartiles_cm⁻¹": [360, 420, 420]}]}], "own_wavenumber_of_O#1_along_its_stiffest_axis": {"by_method_cm⁻¹": {"r²SCAN": 969, "HSE06": 967, "PBEsol": 934, "RPBE": 943}, "methods'_range_as_%_of_their_mean": 3.6}, "bonds_by_method_Å": {"mean from O#1 to C#2 and C#3": {"r²SCAN": 1.399, "HSE06": 1.392, "PBEsol": 1.399, "RPBE": 1.404}}, "host_crystal": {"primitive_cell_Å": ["0.0000 1.7799 -1.7799", "-1.7799 -1.7799 0.0000", "0.0000 1.7799 1.7799"], "supercell_matrices": {"96 sites": [[2, 4, 4], [0, 4, 1], [-2, 0, 3]]}}, "run_times": ["r²SCAN relaxation, force constants and local modes, in VASP, in the small cell (96 atoms): 999 s on 16 vCPUs (Intel Xeon).", "HSE06 relaxation and displacements, in VASP, in the small cell (96 atoms): 1,165 s on 16 vCPUs (AMD EPYC).", "PBEsol relaxation and displacements, in VASP, in the small cell (96 atoms): 178 s on 16 vCPUs (Intel Xeon).", "RPBE relaxation and displacements, in VASP, in the small cell (96 atoms): 252 s on 16 vCPUs (AMD EPYC).", "r²SCAN single point at another spin, in VASP, in the small cell (96 atoms): 166 s on 16 vCPUs (Intel Xeon)."]}